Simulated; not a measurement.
{"formula": "La4Si7", "space_group": "C2/m", "property": "Bader charges", "method": {"name": "r²SCAN, with Bader's analysis of the density", "program": "our DFT code", "known_error": "In our tests on over 100 crystals, our DFT code's and VASP's mean charges of an element differed by 0.01 e in the median, and by about 0.3 e at most, in perchlorates, where our DFT code's match a calculation with all the electrons."}, "notes": ["Sites are numbered by element in the order of the structure's list, and are given only where an element's atoms differ by 0.05 e or more.", "A Bader charge is not an oxidation state: in a salt it's usually smaller, and in an alloy it also counts how the atoms share the space.", "Our own script averages the atoms' charges, and gives any maximum of the density on a bond between two like atoms of a non-metal or metalloid to those atoms.", "Electrons between the atoms, as in an electride, count as an atom's unless the density has a maximum there."], "values": {"mean_charges_e": {"La": 1.41, "Si": -0.81}, "charges_of_unlike_sites_e": {"Si1": -0.79, "Si2": -0.99, "Si3": -0.92, "Si4": -0.75, "Si5": -0.72}, "mean_basin_volumes_Å3": {"La": 23.4, "Si": 23.3}}, "structure": {"cell": {"a": 8.727, "b": 8.434, "c": 13.946, "beta": 91.57}, "sites": [["La", "4i", 0.1298, 0, 0.1252], ["La", "4i", 0.3706, 0, 0.8751], ["La", "8j", 0.139, 0.2461, 0.3702], ["Si", "4i", 0.113, 0, 0.7114], ["Si", "4i", 0.1241, 0, 0.5424], ["Si", "4i", 0.3877, 0, 0.2991], ["Si", "8j", 0.118, 0.2555, 0.7912], ["Si", "8j", 0.1232, 0.2488, 0.9603]], "relaxed_in": "r²SCAN", "starting_structure": "a guess, made by putting other elements into another crystal's structure, and relaxing or resizing it with learned potentials"}, "ground_state": {"method": "r²SCAN", "program": "our DFT code", "energy_above_hull_meV_per_atom": 21, "magnetic_order": "none"}, "notes_on_the_results": {"notes": ["The remaining notes are on the crystal's structure and ground state.", "Another structure of this formula, one built by analogy with a form of La₄Ge₇, in space group C222_1, lies 19 meV per atom below the crystal."]}, "run_times": {"this_property": ["Our DFT code, r²SCAN single point with Bader charges (22 atoms, 180 k-points): 30 s on 16 vCPUs (AMD EPYC)."]}}